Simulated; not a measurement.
{"formula": "AgCmS2", "space_group": "P2_1/c", "property": "magnetic ground state among collinear orders", "method": {"name": "r²SCAN", "program": "dft", "known_error": "On compounds of Ce, Yb and the actinides in our tests, it told rightly whether a magnet has a net moment or is an antiferromagnet in 29 of 41, and gave moments to 30 of 43 that have no magnetic order."}, "notes": ["The moments are spins alone, and a site's is that within a sphere whose radius is about 0.4 of its atom's shortest bond.", "The values with spin–orbit coupling rest on a further run, with no atom moved and the spins started along c. All the others leave it out.", "Nearly all the compounds of Cm from which the hull is built are copies of like elements' compounds, so a missing competing phase is likelier than usual.", "The gap in r²SCAN is typically 20 to 30% too narrow, by our tests."], "caution": "Some of these results are doubtful; see the notes after them.", "structure": {"cell": {"a": 6.912, "b": 7.099, "c": 7.115, "beta": 102.06}, "sites": [["Ag", "4e", 0.1828, 0.0767, 0.1364], ["Cm", "4e", 0.2967, 0.5553, 0.1999], ["S", "4e", 0.0708, 0.6612, 0.8355], ["S", "4e", 0.4324, 0.239, 0.9904]], "relaxed_in": "r²SCAN", "starting_structure": "a guess, made by putting other elements into another crystal's structure, with its cell estimated from like compounds, by learned potentials and a fit to DFT's volumes"}, "values": {"magnetic_order": "antiferromagnetic", "kind_of_order_is_decided_in_this_method": true, "net_moment_μB_per_formula_unit": 0.0, "site_moments_μB": {"Cm": [6.72, -6.72]}, "with_spin_orbit": {"sizes_of_spin_moments_μB": {"Cm": 6.55}}, "without_it_on_the_same_k_points": {"sizes_of_spin_moments_μB": {"Cm": 6.72}}, "list_of_orders": [{"order": "the ground state's order (spins opposed in all of the Cm–Cm pairs at 4.47 Å, half at 4.50 Å, all at 4.55 Å, all at 4.66 Å, all at 5.58 Å and none at 5.61 Å)", "energy_meV_per_magnetic_atom": -6.9}, {"order": "spins opposed in all of the Cm–Cm pairs at 4.47 Å, half at 4.50 Å, all at 4.55 Å, none at 4.66 Å, half at 5.58 Å and half at 5.61 Å", "energy_meV_per_magnetic_atom": -6.6}, {"order": "spins opposed in none of the Cm–Cm pairs at 4.47 Å, all at 4.50 Å, all at 4.55 Å, none at 4.66 Å, none at 5.58 Å and all at 5.61 Å", "energy_meV_per_magnetic_atom": -5.9}, {"order": "spins opposed in all of the Cm–Cm pairs at 4.47 Å, half at 4.50 Å, all at 4.55 Å, all at 4.66 Å, none at 5.58 Å and all at 5.61 Å", "energy_meV_per_magnetic_atom": -5.8}, {"order": "spins opposed in none of the Cm–Cm pairs at 4.47 Å, all at 4.50 Å, none at 4.55 Å, none at 4.66 Å, all at 5.58 Å and all at 5.61 Å", "energy_meV_per_magnetic_atom": -4.9}, {"order": "parallel spins", "energy_meV_per_magnetic_atom": 0}]}, "ground_state": {"method": "r²SCAN", "program": "dft", "energy_above_hull_meV_per_atom": 10}, "notes_on_the_results": {"notes": ["By their coarse meshes of k-points, the list's energies can be several meV off.", "The crystal's relaxation moved far from the starting structure.", "The crystal lies 10 meV per atom above another structure of this formula, one built by analogy with a form of YAgS₂, in space group P4_12_12.", "Spins are opposed in all of the Cm–Cm pairs at 4.47 Å and in half at 4.50 Å. The spins form alternating (100) layers, 2.8 to 4.0 Å apart. The pairs that S bridges at over 140° are Cm–S–Cm at 5.58 Å (150°), all opposed; and Cm–S–Cm at 5.61 Å (143°), all parallel.", "This is the lowest state found from 13 collinear starts. The list's distances and energies, per Cm, are from rougher runs with fewer k-points, on the structure relaxed from parallel spins. With the full k-points, and relaxed only where that promised a gain, this state lies 6.8 meV per Cm below parallel spins. Relaxing this order promised next to no gain, so its structure is the one to which the parallel start relaxed. The list leaves out further states, from −4.8 up."]}}